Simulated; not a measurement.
{"material": "Immm Rb₂PtS₂(011) on C2/c CaGa₄O₇(110)", "family": "junctions of semiconductors and insulators", "design": {"substrate": "CaGa4O7", "film": "Rb2PtS2", "fit": 1}, "method": "One abrupt interface between two stoichiometric slabs in vacuum, at 0 K, with the film strained to the substrate. Indices are on the axes of each space group's standard setting. Each crystal was relaxed beforehand in r²SCAN+rVV10 in VASP. The learned potential PET-MAD ranked its faces and endings, and with D3 chose the arrangement, and but for magnetic metals and some other magnets set the film's thinning and inner displacements and each slab's far face, which DFT holds as they are. r²SCAN+rVV10 in our DFT code (PAW, 480 eV, dipole correction) relaxed up to 6 Å on each side of the interface, and the same atoms of each slab alone, for up to three pairs of endings. The values are those of the pair with the highest work of separation less the cost of its two cuts, which is the potential's less what the bare slabs gain in DFT. Band edges are those of the unstrained bulk crystals in HSE06, plus any spin–orbit shift from r²SCAN in VASP, lined up by the atoms' potentials in each slab's middle, and followed to the interface along any field there.", "check_against_measurements": {"summary": "The valence offsets were compared with published measurements on 103 pairs, whatever face was measured, and the conduction offsets on 40, many of them derived from measured gaps. They were 0.91 and 0.93 eV off (root mean square). Half of the valence offsets were within 0.38 eV, but 19 missed by over 1 eV, and the worst by 3.9 eV. Sorted afterwards, those with a face that is said to be made neutral by a partly filled plane, or with a warning of a field, did no better than predicting no change, and those with a gap of over 6 eV were about 1.2 eV off. The work and the dipole are unchecked. About a fifth of the library was added after this comparison: most of its magnets, ordered alloys and semimetals, every crystal of over 24 atoms, and those with Pr, Nd or a noble gas.", "properties": {"valence offset": {"bar": "missed, with a mean error in a change of 0.92 eV, against a bar of 0.35 and 1.76 for predicting no change", "least_change_taken_as_resolved": "0.95 eV"}, "conduction offset": {"bar": "missed, with a mean error in a change of 0.70 eV, against a bar of 0.35 and 1.42 for predicting no change", "least_change_taken_as_resolved": "0.95 eV"}}}, "known_limit": "Our DFT code often warns that a k-mesh, which is shifted off Γ, lacks the crystal's symmetry. For 107 bulk crystals with that warning, the HSE06 gaps were within 0.1 eV of VASP's. Its effect on the slabs is untested.", "warnings": ["Nothing tests how far the two crystals would react in time, or whether this interface could be grown. Other faces, endings or oxygen contents can give very different values."], "substrate": {"formula": "CaGa4O7", "space_group": "C2/c", "lattice_lengths_A": [13.099, 9.117, 5.619], "face": "(110)", "cells_in_the_ending": 1, "outer_planes_before_relaxing": "GaO, O at 0.7 Å, CaO at 1.1 Å, GaO at 1.5 Å", "on_the_relaxed_bare_face": "each element's outermost atom lies at a depth of 0.0 Å for O, 0.6 Å for Ga and 1.1 Å for Ca", "hse06_gap_eV": 4.48, "r2scan_rvv10_gap_without_spin_orbit_coupling_eV": 3.27, "spin_orbit_coupling_included": true, "bare_ionisation_energy_eV": 7.76, "bare_electron_affinity_eV": 3.28}, "film": {"formula": "Rb2PtS2", "space_group": "Immm", "lattice_lengths_A": [3.641, 7.262, 9.792], "face": "(011)", "cells_in_the_ending": 1, "outer_planes_before_relaxing": "Rb, S at 0.6 Å, Pt at 1.8 Å", "on_the_relaxed_bare_face": "each element's outermost atom lies at a depth of 0.0 Å for Rb, 0.5 Å for S and 1.7 Å for Pt", "note": "The lattice lengths are the unstrained crystal's, and the bare levels the strained film's.", "hse06_gap_eV": 2.41, "r2scan_rvv10_gap_without_spin_orbit_coupling_eV": 1.5, "spin_orbit_coupling_included": true, "bare_ionisation_energy_eV": 3.14, "bare_electron_affinity_eV": 0.73}, "fit": "4 cells of Rb₂PtS₂(011) on 2 of CaGa₄O₇(110), with [31-1] along [1-10], in 87.7 Å² and 224 atoms; the film is strained by +3.9% and −5.0% in the plane and +1.0% along its normal", "values": {"valence_offset_eV": 3.43, "conduction_offset_eV": 1.35, "work_of_separation_J_per_m2": 0.72, "shortest_distance_across_A": 2.29, "interface_dipole_eV": -1.19, "alignment": "staggered (type II), with the lower conduction edge in CaGa₄O₇ and the higher valence edge in Rb₂PtS₂"}, "standard_errors": {}, "definitions": {"valence_offset_eV": "The film's valence edge less the substrate's.", "conduction_offset_eV": "The film's conduction edge less the substrate's.", "work_of_separation_J_per_m2": "The energy to part the interface into two relaxed slabs, with the film still strained.", "shortest_distance_across_A": "The shortest distance between an atom of the substrate and one of the film.", "interface_dipole_eV": "How far joining raises the film's levels against the substrate's, from where a common vacuum level puts them."}, "search": ["the learned potential PET-MAD, with D3's dispersion, relaxed 32 placings, and has a work of separation of 0.76 J/m² for this one", "CaGa₄O₇ ends, before relaxing and in one cell of its face, in GaO, O at 0.7 Å, CaO at 1.1 Å, GaO at 1.5 Å", "Rb₂PtS₂ ends, before relaxing and in one cell of its face, in Rb, S at 0.6 Å, Pt at 1.8 Å"], "other_endings": [], "bonding": "shortest distance across 2.29 Å (S–Ga, the film's atom first); contacts within 1.17 times their covalent radii and 0.7 Å of both atoms' shortest: S–Ga 1.1 per nm² at 2.29 Å, Rb–O 9.1 per nm² at 2.63–3.29 Å, S–Ca 1.1 per nm² at 3.23 Å", "structure": {"cell_A": [[-1.682, 7.8, 0.0], [-11.237, 0.0, 0.0], [0.0, 0.0, 57.6]], "symbols": "O Ga O O Ca O Ga Ga O O Ga O O Ga O O Ga Ga O Ca O O Ga O O Ga O O Ca O Ga Ga O O Ga O O Ga O O Ga Ga O Ca O O Ga O O Ga O O Ca O Ga Ga O O Ga O O Ga O O Ga Ga O Ca O O Ga O O Ga O O Ca O Ga Ga O O Ga O O Ga O O Ga Ga O Ca O O Ga O O Ga O O Ca O Ga Ga O O Ga O O Ga O O Ga Ga O Ca O O Ga O O Ga O O Ca O Ga Ga O O Ga O O Ga O O Ga Ga O Ca O O Ga O Rb S Pt S Rb Rb S Pt S Rb Rb S Pt S Rb Rb S Pt S Rb Rb S Pt S Rb Rb S Pt S Rb Rb S Pt S Rb Rb S Pt S Rb Rb S Pt S Rb Rb S Pt S Rb Rb S Pt S Rb Rb S Pt S Rb Rb S Pt S Rb Rb S Pt S Rb Rb S Pt S Rb Rb S Pt S Rb", "substrate_atoms": 144, "positions_from_the_learned_potential_A": [[-2.36, 6.1, 6.56], [-6.47, 5.44, 7.17], [-3.04, 1.96, 7.25], [-5.22, 6.65, 7.49], [-4.79, 0.83, 7.67], [-6.38, 3.87, 8.03], [-3.5, 6.28, 7.98], [-2.49, 3.06, 8.48], [-2.6, 7.57, 8.91], [-3.59, 4.6, 8.85], [-5.18, 3.84, 9.5], [-4.85, 2.06, 9.67], [-2.02, 2.49, 10.18], [-1.51, 0.73, 10.32], [-4.83, 7.77, 10.87], [-5.81, 4.8, 10.89], [-4.31, 1.36, 11.27], [-4.95, 6.13, 11.78], [-0.35, 0.64, 11.79], [-1.96, 3.85, 12.08], [-3.23, 5.76, 12.27], [-3.73, 2.44, 12.59], [-2.15, 7.05, 13.05], [-6.04, 6.46, 13.24], [-6.31, 3.42, 13.95], [-4.58, 2.84, 14.15], [-3.0, 7.45, 14.61], [-3.5, 4.12, 14.93], [-4.77, 6.04, 15.12], [-4.69, 1.45, 15.4], [-1.78, 3.76, 15.42], [-0.73, 0.71, 15.94], [-6.54, 5.11, 16.29], [-1.88, 2.12, 16.34], [-3.53, 1.38, 16.87], [-4.77, 7.41, 17.02], [-0.28, 0.01, 17.57], [-1.51, 6.03, 17.72], [-3.16, 5.29, 18.25], [-4.13, 2.31, 18.3], [-4.32, 6.7, 18.66], [-3.27, 3.66, 19.17], [-5.97, 5.97, 19.19], [-5.9, 1.38, 19.48], [-1.54, 3.29, 19.67], [-3.73, 7.77, 19.98], [-6.08, 4.58, 20.45], [-4.35, 3.99, 20.64], [-4.63, 0.95, 21.35], [-2.9, 0.37, 21.54], [-1.32, 4.97, 22.01], [-1.82, 1.65, 22.32], [-3.09, 3.57, 22.52], [-4.67, 6.76, 22.77], [-5.71, 1.29, 22.82], [-6.31, 6.04, 23.26], [-4.84, 2.55, 23.8], [-1.91, 7.46, 23.71], [-3.52, 6.66, 24.25], [-3.05, 4.91, 24.47], [-5.84, 5.3, 24.85], [-5.42, 3.56, 25.19], [-1.45, 2.85, 25.63], [-4.19, 7.63, 25.62], [-2.6, 4.28, 26.15], [-1.64, 1.18, 26.48], [-4.3, 3.57, 26.7], [-6.35, 7.1, 26.11], [-5.52, 1.0, 27.28], [-1.94, 5.22, 27.5], [-4.3, 2.19, 28.0], [-2.64, 1.51, 27.95], [-7.97, 6.1, 6.56], [-12.09, 5.44, 7.17], [-8.66, 1.96, 7.25], [-10.84, 6.65, 7.49], [-10.41, 0.83, 7.67], [-12.0, 3.87, 8.03], [-9.12, 6.28, 7.98], [-8.11, 3.06, 8.48], [-8.22, 7.57, 8.91], [-9.21, 4.6, 8.85], [-10.8, 3.84, 9.5], [-10.47, 2.06, 9.67], [-7.64, 2.49, 10.18], [-7.12, 0.73, 10.32], [-10.45, 7.77, 10.87], [-11.43, 4.8, 10.89], [-9.93, 1.36, 11.27], [-10.57, 6.13, 11.78], [-5.97, 0.64, 11.79], [-7.58, 3.85, 12.08], [-8.85, 5.76, 12.27], [-9.35, 2.44, 12.59], [-7.76, 7.05, 13.05], [-11.66, 6.46, 13.24], [-11.93, 3.42, 13.95], [-10.2, 2.84, 14.15], [-8.62, 7.45, 14.61], [-9.12, 4.12, 14.93], [-10.39, 6.04, 15.12], [-10.31, 1.45, 15.4], [-7.39, 3.76, 15.42], [-6.34, 0.71, 15.94], [-12.16, 5.11, 16.29], [-7.5, 2.12, 16.34], [-9.15, 1.38, 16.87], [-10.39, 7.41, 17.02], [-5.9, 0.01, 17.57], [-7.13, 6.03, 17.72], [-8.78, 5.29, 18.25], [-9.75, 2.31, 18.3], [-9.94, 6.7, 18.66], [-8.89, 3.66, 19.17], [-11.59, 5.97, 19.19], [-11.52, 1.38, 19.48], [-7.16, 3.29, 19.67], [-9.35, 7.77, 19.98], [-11.7, 4.58, 20.45], [-9.97, 3.99, 20.64], [-10.25, 0.95, 21.35], [-8.52, 0.37, 21.54], [-6.94, 4.97, 22.01], [-7.44, 1.65, 22.32], [-8.71, 3.57, 22.52], [-10.3, 6.79, 22.8], [-11.34, 1.29, 22.8], [-11.97, 6.09, 23.3], [-10.45, 2.6, 23.72], [-7.44, 7.46, 23.85], [-9.18, 6.72, 24.28], [-8.72, 4.96, 24.42], [-11.47, 5.43, 24.95], [-11.1, 3.66, 25.02], [-7.11, 2.93, 25.8], [-9.73, 7.73, 25.68], [-8.19, 4.45, 26.13], [-7.19, 1.26, 26.62], [-9.93, 3.6, 26.54], [-11.48, 6.52, 27.06], [-11.14, 0.66, 26.87], [-7.68, 5.74, 27.21], [-9.89, 1.89, 27.08], [-8.47, 1.31, 27.95], [-10.09, 6.99, 51.04], [-8.67, 2.35, 50.46], [-6.62, 2.09, 49.24], [-11.0, 5.76, 48.04], [-9.55, 1.13, 47.38], [-6.32, 2.61, 45.22], [-9.75, 7.73, 44.59], [-9.23, 1.65, 43.38], [-7.15, 1.41, 42.17], [-10.59, 6.53, 41.54], [-8.86, 2.17, 39.33], [-12.29, 7.29, 38.7], [-10.21, 7.06, 37.49], [-9.68, 0.97, 36.28], [-6.66, 2.19, 35.65], [-9.87, 7.52, 33.47], [-8.37, 3.01, 32.98], [-1.64, 6.52, 31.67], [-10.86, 6.19, 30.39], [-9.39, 1.55, 30.4], [-0.4, 1.14, 51.04], [-11.9, 4.3, 50.46], [-9.85, 4.04, 49.24], [-3.0, 7.71, 48.04], [-1.54, 3.08, 47.38], [-9.55, 4.56, 45.22], [-11.3, 1.88, 44.59], [-1.22, 3.6, 43.38], [-10.38, 3.36, 42.17], [-0.9, 0.68, 41.54], [-12.09, 4.12, 39.33], [-2.6, 1.44, 38.7], [-0.52, 1.21, 37.49], [-1.68, 2.92, 36.28], [-9.89, 4.14, 35.65], [-11.48, 1.7, 33.5], [-11.69, 4.84, 32.92], [-3.16, 0.69, 31.53], [-1.08, 0.4, 30.45], [-1.33, 3.54, 29.64], [-3.63, 3.09, 51.04], [-3.89, 6.25, 50.46], [-1.84, 5.99, 49.24], [-4.55, 1.86, 48.04], [-4.77, 5.03, 47.38], [-1.54, 6.51, 45.22], [-3.29, 3.83, 44.59], [-4.45, 5.55, 43.38], [-2.37, 5.31, 42.17], [-4.13, 2.63, 41.54], [-4.08, 6.07, 39.33], [-5.83, 3.39, 38.7], [-3.75, 3.16, 37.49], [-4.91, 4.87, 36.28], [-1.88, 6.09, 35.65], [-3.47, 3.68, 33.37], [-3.72, 6.86, 32.8], [-6.44, 2.68, 31.63], [-4.44, 2.46, 30.3], [-4.34, 5.8, 29.01], [-6.86, 5.04, 51.04], [-5.44, 0.4, 50.46], [-3.39, 0.14, 49.24], [-7.78, 3.81, 48.04], [-8.0, 6.98, 47.38], [-3.09, 0.66, 45.22], [-6.52, 5.78, 44.59], [-7.68, 7.5, 43.38], [-5.6, 7.26, 42.17], [-7.36, 4.58, 41.54], [-5.63, 0.22, 39.33], [-9.06, 5.34, 38.7], [-6.98, 5.11, 37.49], [-8.14, 6.82, 36.28], [-3.43, 0.24, 35.65], [-6.64, 5.66, 33.38], [-5.2, 0.98, 32.81], [-9.63, 4.6, 31.69], [-7.62, 4.31, 30.44], [-7.96, 7.3, 29.6]], "relaxed_positions_A": [[-2.36, 6.1, 6.56], [-6.47, 5.44, 7.17], [-3.04, 1.96, 7.25], [-5.22, 6.65, 7.49], [-4.79, 0.83, 7.67], [-6.38, 3.87, 8.03], [-3.5, 6.28, 7.98], [-2.49, 3.06, 8.48], [-2.6, 7.57, 8.91], [-3.59, 4.6, 8.85], [-5.18, 3.84, 9.5], [-4.85, 2.06, 9.67], [-2.02, 2.49, 10.18], [-1.51, 0.73, 10.32], [-4.83, 7.77, 10.87], [-5.81, 4.8, 10.89], [-4.31, 1.36, 11.27], [-4.95, 6.13, 11.78], [-0.35, 0.64, 11.79], [-1.96, 3.85, 12.08], [-3.23, 5.76, 12.27], [-3.73, 2.44, 12.59], [-2.15, 7.05, 13.05], [-6.04, 6.46, 13.24], [-6.31, 3.42, 13.95], [-4.58, 2.84, 14.15], [-3.0, 7.45, 14.61], [-3.5, 4.12, 14.93], [-4.77, 6.04, 15.12], [-4.69, 1.45, 15.4], [-1.78, 3.76, 15.42], [-0.73, 0.71, 15.94], [-6.54, 5.11, 16.29], [-1.88, 2.12, 16.34], [-3.53, 1.38, 16.87], [-4.77, 7.41, 17.02], [-0.28, 0.01, 17.57], [-1.51, 6.03, 17.72], [-3.16, 5.29, 18.25], [-4.13, 2.31, 18.3], [-4.32, 6.7, 18.66], [-3.27, 3.66, 19.17], [-5.97, 5.97, 19.19], [-5.9, 1.38, 19.48], [-1.54, 3.29, 19.67], [-3.73, 7.77, 19.98], [-6.08, 4.58, 20.45], [-4.35, 3.99, 20.64], [-4.63, 0.95, 21.35], [-2.9, 0.37, 21.54], [-1.32, 4.97, 22.01], [-1.82, 1.65, 22.32], [-3.09, 3.57, 22.52], [-4.67, 6.74, 22.74], [-5.71, 1.28, 22.83], [-6.32, 6.04, 23.28], [-4.86, 2.59, 23.78], [-1.91, 7.44, 23.67], [-3.52, 6.64, 24.22], [-3.0, 4.91, 24.44], [-5.79, 5.31, 24.86], [-5.44, 3.56, 25.2], [-1.45, 2.85, 25.62], [-4.19, 7.64, 25.56], [-2.61, 4.28, 26.15], [-1.65, 1.17, 26.47], [-4.3, 3.57, 26.69], [-6.31, 7.1, 26.16], [-5.53, 1.02, 27.25], [-1.93, 5.22, 27.48], [-4.32, 2.19, 28.01], [-2.68, 1.46, 27.9], [-7.97, 6.1, 6.56], [-12.09, 5.44, 7.17], [-8.66, 1.96, 7.25], [-10.84, 6.65, 7.49], [-10.41, 0.83, 7.67], [-12.0, 3.87, 8.03], [-9.12, 6.28, 7.98], [-8.11, 3.06, 8.48], [-8.22, 7.57, 8.91], [-9.21, 4.6, 8.85], [-10.8, 3.84, 9.5], [-10.47, 2.06, 9.67], [-7.64, 2.49, 10.18], [-7.12, 0.73, 10.32], [-10.45, 7.77, 10.87], [-11.43, 4.8, 10.89], [-9.93, 1.36, 11.27], [-10.57, 6.13, 11.78], [-5.97, 0.64, 11.79], [-7.58, 3.85, 12.08], [-8.85, 5.76, 12.27], [-9.35, 2.44, 12.59], [-7.76, 7.05, 13.05], [-11.66, 6.46, 13.24], [-11.93, 3.42, 13.95], [-10.2, 2.84, 14.15], [-8.62, 7.45, 14.61], [-9.12, 4.12, 14.93], [-10.39, 6.04, 15.12], [-10.31, 1.45, 15.4], [-7.39, 3.76, 15.42], [-6.34, 0.71, 15.94], [-12.16, 5.11, 16.29], [-7.5, 2.12, 16.34], [-9.15, 1.38, 16.87], [-10.39, 7.41, 17.02], [-5.9, 0.01, 17.57], [-7.13, 6.03, 17.72], [-8.78, 5.29, 18.25], [-9.75, 2.31, 18.3], [-9.94, 6.7, 18.66], [-8.89, 3.66, 19.17], [-11.59, 5.97, 19.19], [-11.52, 1.38, 19.48], [-7.16, 3.29, 19.67], [-9.35, 7.77, 19.98], [-11.7, 4.58, 20.45], [-9.97, 3.99, 20.64], [-10.25, 0.95, 21.35], [-8.52, 0.37, 21.54], [-6.94, 4.97, 22.01], [-7.44, 1.65, 22.32], [-8.71, 3.57, 22.52], [-10.29, 6.78, 22.78], [-11.34, 1.29, 22.81], [-11.96, 6.08, 23.31], [-10.48, 2.63, 23.69], [-7.44, 7.46, 23.85], [-9.2, 6.71, 24.3], [-8.68, 4.96, 24.39], [-11.4, 5.45, 24.95], [-11.12, 3.66, 25.02], [-7.12, 2.94, 25.8], [-9.77, 7.79, 25.63], [-8.22, 4.45, 26.12], [-7.2, 1.25, 26.61], [-9.93, 3.56, 26.51], [-11.46, 6.52, 27.13], [-11.14, 0.64, 26.82], [-7.78, 5.81, 27.14], [-9.9, 1.86, 27.05], [-8.48, 1.27, 27.93], [-10.08, 6.98, 50.98], [-8.67, 2.34, 50.4], [-6.61, 2.08, 49.18], [-11.0, 5.76, 47.98], [-9.55, 1.13, 47.32], [-6.32, 2.6, 45.16], [-9.75, 7.72, 44.53], [-9.22, 1.64, 43.32], [-7.15, 1.41, 42.11], [-10.58, 6.53, 41.48], [-8.85, 2.16, 39.27], [-12.28, 7.28, 38.64], [-10.21, 7.05, 37.43], [-9.68, 0.97, 36.22], [-6.66, 2.19, 35.59], [-9.87, 7.51, 33.43], [-8.35, 3.03, 32.91], [-1.62, 6.53, 31.58], [-10.85, 6.2, 30.28], [-9.37, 1.55, 30.39], [-0.39, 1.13, 50.98], [-11.9, 4.29, 50.4], [-9.84, 4.03, 49.18], [-2.99, 7.71, 47.98], [-1.54, 3.08, 47.32], [-9.55, 4.55, 45.16], [-11.3, 1.87, 44.53], [-1.21, 3.59, 43.32], [-10.38, 3.36, 42.11], [-0.89, 0.68, 41.48], [-12.08, 4.11, 39.27], [-2.59, 1.43, 38.64], [-0.52, 1.2, 37.43], [-1.67, 2.92, 36.22], [-9.89, 4.14, 35.59], [-11.46, 1.7, 33.46], [-11.68, 4.84, 32.82], [-3.14, 0.71, 31.48], [-1.06, 0.42, 30.35], [-1.33, 3.55, 29.67], [-3.62, 3.08, 50.98], [-3.89, 6.24, 50.4], [-1.84, 5.98, 49.18], [-4.54, 1.86, 47.98], [-4.77, 5.03, 47.32], [-1.54, 6.5, 45.16], [-3.29, 3.82, 44.53], [-4.44, 5.54, 43.32], [-2.37, 5.31, 42.11], [-4.12, 2.63, 41.48], [-4.07, 6.06, 39.27], [-5.82, 3.38, 38.64], [-3.75, 3.15, 37.43], [-4.9, 4.87, 36.22], [-1.88, 6.09, 35.59], [-3.46, 3.68, 33.35], [-3.69, 6.87, 32.73], [-6.42, 2.69, 31.57], [-4.41, 2.49, 30.28], [-4.33, 5.77, 29.13], [-6.85, 5.03, 50.98], [-5.44, 0.39, 50.4], [-3.38, 0.13, 49.18], [-7.77, 3.81, 47.98], [-8.0, 6.98, 47.32], [-3.09, 0.65, 45.16], [-6.52, 5.77, 44.53], [-7.67, 7.49, 43.32], [-5.6, 7.26, 42.11], [-7.35, 4.58, 41.48], [-5.62, 0.21, 39.27], [-9.05, 5.33, 38.64], [-6.98, 5.1, 37.43], [-8.13, 6.82, 36.22], [-3.43, 0.24, 35.59], [-6.62, 5.66, 33.35], [-5.19, 0.97, 32.75], [-9.61, 4.61, 31.6], [-7.58, 4.32, 30.34], [-7.94, 7.35, 29.64]], "largest_force_eV_per_A": 0.044}, "run_times": ["structure search with the learned potential PET-MAD and D3 (224 atoms): 742 s on 16 vCPUs (AMD EPYC).", "r²SCAN+rVV10 potentials and edges of a bulk crystal in our DFT code, 2 runs (5 to 24 atoms): 10 to 21 s each on 16 vCPUs (AMD EPYC, Intel Xeon).", "HSE06 band edges of a bulk crystal in our DFT code (24 atoms): 11 s on 60 vCPUs (AMD EPYC).", "HSE06 band edges of a bulk crystal in our DFT code (5 atoms): 13 s on 16 vCPUs (AMD EPYC).", "r²SCAN+rVV10 relaxation of a slab in our DFT code, 3 runs (80 to 224 atoms): 83 to 731 s each on 16 vCPUs (AMD EPYC, Intel Xeon).", "r²SCAN+rVV10 single point of a slab in our DFT code, 3 runs (80 to 224 atoms): 50 to 399 s each on 16 vCPUs (AMD EPYC, Intel Xeon)."]}